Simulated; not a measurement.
{"formula": "Ra2NdCu2NbO8", "space_group": "P4/mmm", "property": "magnetic ground state among collinear orders", "method": {"name": "r²SCAN", "program": "our DFT code", "known_error": "On insulators without a U in our tests, it told rightly whether a magnet has a net moment or is an antiferromagnet in 124 of 135, missed measured ordered moments by 0.4 μB on average, and gave an order to 9 of 22 that really have none."}, "notes": ["The moments are spins alone, and a site's is that within a sphere whose radius is about 0.4 of its atom's shortest bond.", "The values with spin–orbit coupling rest on a further run, with no atom moved and the spins started along c. All the others leave it out. That run, and the one without it on the same k-points, are VASP's in r²SCAN, since our DFT code can't add it with our PAW files that hold 4f electrons in the core. VASP's hold them there too.", "Nearly all the compounds of Ra from which the hull is built are copies of like elements' compounds, so a missing competing phase is likelier than usual.", "Nd is calculated as trivalent, with its 4f electrons held in the core, so their moment and levels are left out. Its PAW file is pslibrary's, regenerated with an added f projector that was set by agreement with VASP.", "The ground state's values with spin–orbit coupling are our DFT code's without it, plus the changes that VASP finds in r²SCAN, since our DFT code can't add it with our PAW files that hold 4f electrons in the core."], "caution": "Some of these results are doubtful; see the notes after them.", "values": {"magnetic_order_without_4f_moments": "antiferromagnetic", "kind_of_order_is_decided_in_this_method": true, "net_moment_without_4f_moments_μB_per_formula_unit": 0.0, "site_moments_without_4f_moments_μB": {"Cu": [0.5, -0.5]}, "with_spin_orbit": {"sizes_of_spin_moments_without_4f_moments_μB": {"Cu": 0.5}}, "without_it_on_the_same_k_points": {"sizes_of_spin_moments_without_4f_moments_μB": {"Cu": 0.5}}, "list_of_orders": [{"order": "the ground state's order (spins opposed in all of the Cu–Cu pairs at 3.32 Å, all at 3.98 Å and all at 9.02 Å)", "energy_meV_per_magnetic_atom": -66}, {"order": "spins opposed in all of the Cu–Cu pairs at 3.32 Å, all at 3.98 Å and none at 9.02 Å", "energy_meV_per_magnetic_atom": -66}, {"order": "spins opposed in none of the Cu–Cu pairs at 3.32 Å, all at 3.98 Å and all at 9.02 Å", "energy_meV_per_magnetic_atom": -60}, {"order": "spins opposed in none of the Cu–Cu pairs at 3.32 Å, all at 3.98 Å and none at 9.02 Å", "energy_meV_per_magnetic_atom": -60}, {"order": "parallel spins (0.1 μB on Cu)", "energy_meV_per_magnetic_atom": 0}]}, "structure": {"cell": {"a": 3.983, "c": 12.305}, "sites": [["Ra", "2g", 0, 0, 0.3054], ["Nd", "1a", 0, 0, 0], ["Cu", "2h", 0.5, 0.5, 0.1353], ["Nb", "1d", 0.5, 0.5, 0.5], ["O", "2e", 0, 0.5, 0.5], ["O", "2h", 0.5, 0.5, 0.3403], ["O", "4i", 0, 0.5, 0.1226]], "relaxed_in": "r²SCAN", "starting_structure": "a guess, made by putting other elements into another crystal's structure, with its cell estimated from like compounds, by learned potentials and a fit to DFT's volumes"}, "ground_state": {"method": "r²SCAN", "program": "our DFT code", "energy_above_hull_meV_per_atom": 3}, "notes_on_the_results": {"notes": ["By their coarse meshes of k-points, the list's energies can be several meV off.", "Spins are opposed in all of the Cu–Cu pairs at 3.33 Å and in all at 3.98 Å. The spins form (112) layers 1.2 to 1.4 Å apart, two up and two down. The pairs that O bridges at over 140° are Cu–O–Cu at 3.98 Å (171°), all opposed.", "This is the lowest state found from 12 collinear starts. The list's distances and energies, per Cu, are from rougher runs with fewer k-points, on the structure relaxed from parallel spins. With the two compared states relaxed and with the full k-points, this state lies 70 meV per Cu below the state without moments. In the list, the state at 0 is a metal.", "Without a U, the gap in r²SCAN of a compound with moments on an open d shell can be several times too narrow."]}}